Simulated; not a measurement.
{"film": "amorphous Ga–Zn oxide (Ga:Zn = 2:1)", "defect": "one H in an oxygen vacancy", "series": "Single H atoms in oxygen vacancies in amorphous Ga–Zn oxide (Ga:Zn = 2:1), from site to site", "method": "Plane-wave PAW DFT in our DFT code, at the one k-point (¼, ¼, ¼) and at the film's own fixed lattice. r²SCAN found the structures, with the middle of a smooth cutoff at 330 eV in the searches and then at 540 eV. HSE06, DD-PBE0 and HISS are single points at those structures, at 510 eV. DD-PBE0 has 1/ε∞ = 0.313 of exact exchange, by the film's calculated ε∞, and HISS is a double range-separated hybrid. An even number of electrons was relaxed without spin, and then tested for a lower magnetic state in r²SCAN, but in the hybrids only at saddles with a narrow gap. \"HSE06, relaxed\" is no single point, but has each structure converged again in HSE06. At each charge DFT relaxed starting structures about the site, and for a full shell that stayed there a learned potential proposed more. The lowest form at the site was taken, which needn't be the lowest in the cell. Where hops were searched, it then settled, step by step, into any lower minimum that it reaches with its electrons kept, either over less than 0.2 eV or, if that minimum is no hop away, by a way no higher than its lowest hop. Values are for the settled form unless they say otherwise. Only forms with the H on metal were searched, and a hydroxyl beside trapped electrons may lie lower. Further electrons count as the defect's if a metal within 4.2 Å of the H has a good share of them, so their trap may be a new bond beside it. Some starts at −1 moved metals or an O by 1 to 3 Å to make room for one, and how fast such a form arises is unknown. The learned potential followed up only the first round of those starts, and only where that gave a new or lower form. A hop moves an O or H by over 1.5 Å to another site, or changes what an H is bonded to. It keeps any trapped electrons at every minimum and saddle on its way, and in r²SCAN has a barrier back of at least 0.15 eV. Its barrier is r²SCAN's highest saddle over the start, with no zero-point energy or correction for images. Where it has several, those within 0.1 eV of that one were tested too, and some lower ones, as where its prefactor is large. Its rate adds the waiting time over any of them that lengthens the wait by a quarter or more in some method. An untested one may still be the slowest. A rate is along that one way, and counts no time in any minimum but the start. A hop's end may fall further. A single hop may be undone, so these aren't the activation energies of diffusion. Climbing-image nudged elastic bands (NEBs) ran towards the likeliest neighbouring minima. A saddle was sought at each hump, and any that converged was relaxed down both sides, until saddles, or NEBs with no hump, joined the two ends, or a few rounds had run. The lowest hops found are given, with each sort of end in turn. Rates are from harmonic transition-state theory with quantum modes and no thermal expansion, times Skodje and Truhlar's tunnelling factor for a parabolic barrier. A prefactor is one saddle's rate divided by exp(−barrier/kT), so it includes the zero-point energy, which the barrier leaves out. Every method's rate has r²SCAN's prefactor, in which any other mode within 15 cm⁻¹ of zero counts as 15. The modes are the whole cell's, at the lower cutoff. Structures and charges are r²SCAN's. In, Ga and Zn count as bonded to O within 2.65, 2.35 and 2.5 Å, and to H within 2.45, 2.2 and 2.25. A bond to O is broken or made if it passes that by 0.15 Å on both sides. Coordinates are in Å from the O, the vacant site, the H or the middle of two H.", "film's_making": "The film is modelled by 8 cubic, periodic and stoichiometric cells of 168 atoms, with no surface and no hydrogen of their own. A learned potential cooled each from a melt, at 10 K/ps from 1,900 to 700 K, at no pressure. r²SCAN relaxed the cells to zero pressure, though a cube keeps a shear stress of about 1 GPa, and aged them: it put a vacancy (neutral, and +2) or a proton at each O, or a hydride beside each metal atom, relaxed, undid that and relaxed again, and kept any form that was over 0.04 eV lower with no O–O or metal–metal bond. A wider search can still find lower ones. A sputtered or ALD film isn't made so, and its structure may differ.", "known_errors": "At 34 sites r²SCAN's search was repeated with twice the effort and another seed. Of their 50 lowest barriers, 37 stayed within 0.05 eV. The rest moved by a median of 24%, and three several-fold, mostly as the defect began in another form. At the full cutoff and with opposite finite differences, 12 hops' r²SCAN prefactors moved by 0.08 of a decade (root mean square; 20%), but the harmonic approximation itself wasn't tested. Converged again in cells eight times as large, in r²SCAN at the lower cutoff, 61 barriers moved by 0.10 eV (root mean square; 12% of their mean), and most where the defect rearranges the film widely. Nine more had saddles whose filled level lay over r²SCAN's conduction edge or within 0.3 eV of it, and at least four of those ionised. Even with their electrons kept at the defect, the nine fell by 25% on average (17% in HSE06 at those structures), and two by over 75%. At the same structures, 31 r²SCAN barriers differed in VASP by 0.05 eV (root mean square; 6%). Against the RPA at the same structures, 36 barriers of defects with H were on average 12% lower in r²SCAN, and 7 to 8% in HSE06 and DD-PBE0, while HISS's scattered by 12%. For 24 of bare vacancies, the root mean square difference was 5% in HSE06 and DD-PBE0, 10% in r²SCAN and 14% in HISS.", "lab_check": "We found no measured barrier or rate that is known to be this defect's, so these values are unchecked. Models of films' anneals and transistors' drift that were built on like calculations have missed their tests against measurements.", "cell": {"atoms": "Ga48 Zn24 O96", "side_Å": 12.77, "film's_density_g/cm³": 5.08}, "site": "cell 2, site 126 (Ga2Zn2), an O that was chosen at random, apart from its cell's others", "charges": [{"charge": "+1", "start": {"vacant_O_site_in_the_perfect_film": {"its_metals_(and_how_many_O_each_has)": "Ga at 1.83 Å (4 O), Ga at 1.90 Å (4 O), Zn at 2.02 Å (4 O), Zn at 2.49 Å (5 O)", "Bader_charge_e": -1.32, "electron's_potential_energy_over_the_mean_at_O_eV": -0.07}, "hydrogen_is": "H on metal", "hydrogen": [{"nearest_O_Å": 2.663, "its_metals": "Ga at 1.57 Å (3 O)", "Bader_charge_e": -0.41}]}, "search": "36 relaxations at neighbouring places, 28 NEBs and 37 saddles", "hops": [{"hop": "from H on metal to a hydroxyl", "saddles_on_the_way": 1, "H_moves_Å": [2.27], "film's_change": {"furthest_move": "Ga by 0.97 Å", "move_over_0.5_Å": "1 Ga", "bonds_broken": "1 Ga–O"}, "saddle": {"its_unstable_mode_moves_most": "H", "hydrogen": [{"nearest_O_Å": 1.353, "next_O_Å": 2.61, "between_those_O_Å": 2.85, "nearest_O's_metals": "Zn at 1.90 Å (4 O), Zn at 1.91 Å (4 O), Zn at 1.99 Å (4 O)", "its_metals": "Ga at 1.80 Å (3 O), Zn at 2.25 Å (4 O)", "Bader_charge_e": 0.1}], "atoms_within_3.5_Å_of_the_moving_H_xyz": "H 0.00 0.00 0.00; O 0.41 0.40 -1.22; Ga -0.35 -1.56 0.83; Zn 2.21 0.17 -0.40; Zn -0.84 -0.82 -2.00; O -0.22 2.54 0.54; O -1.17 -2.37 -0.69; Ga -0.69 1.89 2.13; O 2.66 -0.34 1.34; Zn 0.85 1.99 -2.16; O 0.86 -2.93 1.35; O -2.60 -0.06 -2.14; O -1.68 -2.00 2.16; O 2.54 2.08 -0.94; Zn 1.68 -0.38 2.95", "imaginary_wavenumber_cm⁻¹": 1240}, "end": {"hydrogen_is": "a hydroxyl", "hydrogen": [{"nearest_O_Å": 1.027, "next_O_Å": 1.53, "between_those_O_Å": 2.54, "nearest_O's_metals": "Zn at 1.91 Å (4 O), Zn at 1.94 Å (4 O), Zn at 2.09 Å (4 O)", "Bader_charge_e": 0.63}], "trapped_electrons": {"in_a_bond_whose_level_is_mixed_with_r²SCAN's_highest_valence_state,_or_lies_under_it": "Ga with 3 O (and gains 0.66 e), Ga with 3 O (and gains 0.58 e)", "closest_of_those_metals": "Ga–Ga at 2.60 Å, against 3.42 in the perfect film"}}, "end_over_the_start_eV": {"r²SCAN": -0.38, "HSE06": -0.44, "DD-PBE0": -0.37, "HISS": -0.23, "HSE06, relaxed": -0.44}, "barrier_eV": {"r²SCAN": 0.96, "HSE06": 1.0, "DD-PBE0": 1.08, "HISS": 1.22, "HSE06, relaxed": 1.0}, "barrier's_range_across_methods": {"eV": 0.27, "percent_of_their_mean": 26}, "zero-point_change_eV": -0.08, "rates": {"100 °C": {"prefactor_THz": 140.0, "log10_of_the_rate_per_second": {"r²SCAN": 1.2, "HSE06": 0.7, "DD-PBE0": -0.4, "HISS": -2.4, "HSE06, relaxed": 0.6}, "range_in_decades": 3.6, "H's_rate_over_D's": 3.9}, "250 °C": {"prefactor_THz": 42.0, "log10_of_the_rate_per_second": {"r²SCAN": 4.4, "HSE06": 4.0, "DD-PBE0": 3.2, "HISS": 1.8, "HSE06, relaxed": 4.0}, "range_in_decades": 2.6, "H's_rate_over_D's": 2.3}, "400 °C": {"prefactor_THz": 26.0, "log10_of_the_rate_per_second": {"r²SCAN": 6.3, "HSE06": 5.9, "DD-PBE0": 5.3, "HISS": 4.2, "HSE06, relaxed": 5.9}, "range_in_decades": 2.0, "H's_rate_over_D's": 1.9}}}, {"hop": "from H on metal to a hydroxyl", "saddles_on_the_way": 1, "H_moves_Å": [2.91], "film's_change": {"furthest_move": "Ga by 0.99 Å", "move_over_0.5_Å": "1 Ga", "bonds_broken": "1 Ga–O"}, "saddle": {"its_unstable_mode_moves_most": "H", "hydrogen": [{"nearest_O_Å": 1.329, "next_O_Å": 2.6, "between_those_O_Å": 3.35, "nearest_O's_metals": "Zn at 1.96 Å (4 O), Zn at 1.99 Å (4 O), Zn at 2.09 Å (5 O)", "its_metals": "Ga at 1.78 Å (3 O), Zn at 2.11 Å (4 O), Zn at 2.13 Å (4 O)", "Bader_charge_e": 0.07}], "atoms_within_3.5_Å_of_the_moving_H_xyz": "H 0.00 0.00 0.00; O 1.25 0.40 0.21; Ga -1.38 -1.10 -0.23; Zn 0.49 0.27 2.04; Zn 1.00 0.81 -1.70; O -0.29 -2.57 0.28; O -0.40 2.19 2.23; Ga -1.79 2.42 0.99; O -0.39 0.87 -3.04; O -0.27 -1.19 2.99; O 1.86 -0.73 -2.60; O -1.32 2.97 -0.64; O -2.78 -1.45 1.07; O -2.28 -1.73 -1.75; Zn 3.21 0.53 0.92; Ga -0.35 -2.79 2.06", "imaginary_wavenumber_cm⁻¹": 1179}, "end": {"hydrogen_is": "a hydroxyl", "hydrogen": [{"nearest_O_Å": 0.981, "next_O_Å": 2.03, "between_those_O_Å": 2.88, "nearest_O's_metals": "Zn at 2.05 Å (4 O), Zn at 2.08 Å (5 O), Zn at 2.10 Å (4 O)", "Bader_charge_e": 0.62}], "trapped_electrons": {"in_a_bond_whose_level_is_mixed_with_r²SCAN's_highest_valence_state,_or_lies_under_it": "Ga with 3 O (and gains 0.64 e), Ga with 3 O (and gains 0.61 e)", "closest_of_those_metals": "Ga–Ga at 2.59 Å, against 3.42 in the perfect film"}}, "end_over_the_start_eV": {"r²SCAN": -0.47, "HSE06": -0.54, "DD-PBE0": -0.46, "HISS": -0.33, "HSE06, relaxed": -0.54}, "barrier_eV": {"r²SCAN": 1.08, "HSE06": 1.14, "DD-PBE0": 1.22, "HISS": 1.38, "HSE06, relaxed": 1.14}, "barrier's_range_across_methods": {"eV": 0.3, "percent_of_their_mean": 25}, "zero-point_change_eV": -0.1, "rates": {"100 °C": {"prefactor_THz": 500.0, "log10_of_the_rate_per_second": {"r²SCAN": 0.1, "HSE06": -0.6, "DD-PBE0": -1.7, "HISS": -3.9, "HSE06, relaxed": -0.7}, "range_in_decades": 4.0, "H's_rate_over_D's": 3.6}, "250 °C": {"prefactor_THz": 160.0, "log10_of_the_rate_per_second": {"r²SCAN": 3.8, "HSE06": 3.3, "DD-PBE0": 2.5, "HISS": 0.9, "HSE06, relaxed": 3.2}, "range_in_decades": 2.8, "H's_rate_over_D's": 2.2}, "400 °C": {"prefactor_THz": 99.0, "log10_of_the_rate_per_second": {"r²SCAN": 5.9, "HSE06": 5.5, "DD-PBE0": 4.9, "HISS": 3.7, "HSE06, relaxed": 5.5}, "range_in_decades": 2.2, "H's_rate_over_D's": 1.8}}}, {"hop": "H moves among the metals", "saddles_on_the_way": 1, "H_moves_Å": [4.72], "film's_change": {"furthest_move": "Zn by 0.84 Å", "move_over_0.5_Å": "1 Zn and 1 Ga", "bonds_broken": "1 Zn–O"}, "saddle": {"its_unstable_mode_moves_most": "H", "hydrogen": [{"nearest_O_Å": 2.238, "its_metals": "Zn at 1.64 Å (4 O), Ga at 1.92 Å (4 O)", "Bader_charge_e": -0.44}], "atoms_within_3.5_Å_of_the_moving_H_xyz": "H 0.00 0.00 0.00; Zn 0.03 1.37 0.90; Ga -0.85 -1.33 1.09; O -1.13 -1.78 -0.75; O -0.88 0.15 2.20; Ga -2.20 -0.50 -1.31; O 0.76 2.42 -0.71; O 1.97 -1.23 -1.39; Zn 0.43 -2.34 -1.82; O 1.53 2.41 1.61; O 0.04 -2.83 1.72; O -3.33 -0.10 0.08; Zn 2.70 1.97 -0.07; Zn 0.34 2.25 -2.55", "imaginary_wavenumber_cm⁻¹": 470}, "end": {"hydrogen_is": "H on metal", "hydrogen": [{"nearest_O_Å": 2.455, "its_metals": "Zn at 1.67 Å (3 O), Zn at 1.70 Å (3 O)", "Bader_charge_e": -0.43}]}, "end_over_the_start_eV": {"r²SCAN": 1.65, "HSE06": 1.68, "DD-PBE0": 1.67, "HISS": 1.67, "HSE06, relaxed": 1.68}, "barrier_eV": {"r²SCAN": 2.98, "HSE06": 3.07, "DD-PBE0": 3.15, "HISS": 3.35, "HSE06, relaxed": 3.07}, "barrier's_range_across_methods": {"eV": 0.37, "percent_of_their_mean": 12}, "zero-point_change_eV": -0.06, "rates": {"100 °C": {"prefactor_THz": 450.0, "log10_of_the_rate_per_second": {"r²SCAN": -25.6, "HSE06": -26.8, "DD-PBE0": -27.9, "HISS": -30.6, "HSE06, relaxed": -26.8}, "range_in_decades": 5.0, "H's_rate_over_D's": 1.6}, "250 °C": {"prefactor_THz": 340.0, "log10_of_the_rate_per_second": {"r²SCAN": -14.2, "HSE06": -15.0, "DD-PBE0": -15.8, "HISS": -17.8, "HSE06, relaxed": -15.0}, "range_in_decades": 3.6, "H's_rate_over_D's": 1.5}, "400 °C": {"prefactor_THz": 300.0, "log10_of_the_rate_per_second": {"r²SCAN": -7.8, "HSE06": -8.5, "DD-PBE0": -9.1, "HISS": -10.6, "HSE06, relaxed": -8.5}, "range_in_decades": 2.8, "H's_rate_over_D's": 1.4}}}]}], "note_on_the_runs": "A run of rough relaxations has up to four, with the time of all and the steps of the longest.", "run_times": ["rough r²SCAN relaxations of a search, in our DFT code, 9 runs (168 atoms): 531 to 1,470 s each on 4 vCPUs (AMD EPYC, Intel Xeon).", "rough r²SCAN bands, with their saddles and descents, in our DFT code, 28 runs (168 atoms): 180 to 6,303 s each on 4 vCPUs (AMD EPYC, Intel Xeon).", "r²SCAN saddle search and single point, in our DFT code, 3 runs (168 atoms): 171 to 402 s each on 8 vCPUs (AMD EPYC).", "single points in HSE06, DD-PBE0, HISS, with the search for lower states, in our DFT code, 6 runs (168 atoms): 38 to 67 s each on one H100.", "HSE06 saddle search and single point, in our DFT code, 3 runs (168 atoms): 25 to 55 s each on one H100.", "r²SCAN relaxation and single point, in our DFT code, 3 runs (168 atoms): 144 to 254 s each on 8 vCPUs (AMD EPYC).", "HSE06 relaxation and single point, in our DFT code, 3 runs (168 atoms): 25 to 32 s each on one H100.", "the whole cell's rough r²SCAN force constants, by finite differences, in our DFT code, 4 runs (168 atoms): 167 to 204 s each on one H100."]}